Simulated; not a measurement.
{"material": "Fm-3m HfN(100) on R-3m SrCN₂(01-12)", "family": "metals on semiconductors and insulators", "design": {"substrate": "SrCN2", "film": "HfN", "fit": 1}, "method": "One abrupt interface between two stoichiometric slabs in vacuum, at 0 K, with the film strained to the substrate. Indices are on the axes of each space group's standard setting. Each crystal was relaxed beforehand in r²SCAN+rVV10 in VASP. The learned potential PET-MAD ranked its faces and endings, and with D3 chose the arrangement, and but for magnetic metals and some other magnets set the film's thinning and inner displacements and each slab's far face, which DFT holds as they are. r²SCAN+rVV10 in our DFT code (PAW, 480 eV, dipole correction) relaxed up to 6 Å on each side of the interface, and the same atoms of each slab alone, for up to three pairs of endings. The values are those of the pair with the highest work of separation less the cost of its two cuts, which is the potential's less what the bare slabs gain in DFT. Band edges are those of the unstrained bulk crystals in HSE06, plus any spin–orbit shift from r²SCAN in VASP, lined up by the atoms' potentials in each slab's middle, and followed to the interface along any field there.", "check_against_measurements": {"summary": "The barriers were compared with published measurements on 249 pairs, whatever face was measured and with a pair's two barriers related by its measured gap, and were 0.45 eV off for electrons and 0.53 for holes (root mean square), with the largest misses on wide gaps. Their differences between two substrates under one metal beat predicting none, though for electrons only narrowly without the gaps of over 5 eV, but those between two metals on one substrate didn't: they were 0.44 eV off against 0.38, though 70% of those measured at 0.2 eV or more had the right sign. The works were compared with those of 62 pairs, mostly from liquid drops on ceramics or glass and then raised by 28% (the median by which the solid metals' calculated surface energies exceed their liquids' measured surface tensions), and were 0.76 J/m² too high on average, most of all on nitrides, SiC and diamond, and their differences were worse than predicting none (1.04 against 0.54 J/m²). The dipole is unchecked. Where two metals' barriers were calculated to differ by 0.65 eV or more, the measured difference was typically a third of that, so a ranking of metals is the calculation's, and may not hold in real contacts. The 25 electron barriers that were calculated at 0.6 eV or less, with 1.5 eV or more for holes, were 0.5 eV too low on average. About a fifth of the library was added after this comparison: most of its magnets, ordered alloys and semimetals, every crystal of over 24 atoms, and those with Pr, Nd or a noble gas. Eleven electron barriers with those metals, seven of them Cr's, were then 0.77 eV off, or 0.43 without Cr on BN, which was 2.2 eV too low. Three more were stopped unfinished.", "properties": {"electron barrier": {"bar": "missed, with an error in a change of substrate of 0.63 eV, against a bar of 0.40 and 1.31 for predicting no change", "least_change_taken_as_resolved": "0.65 eV"}, "hole barrier": {"bar": "missed, with an error in a change of substrate of 0.80 eV, against a bar of 0.40 and 1.71 for predicting no change", "least_change_taken_as_resolved": "0.8 eV"}}, "failed": {"a barrier's change between two metals on one substrate": "an error of 0.44 eV, against a bar of 0.40 and 0.38 for predicting no change", "work of separation": "an error in a change of 1.04 J/m², against a bar of 0.45 and 0.54 for predicting no change"}}, "known_limit": "Against measurements of liquid metals on crystals with a gap, this method's works of separation did worse than predicting no change. They are those of ideal, clean faces, and can be many times the measured ones, above all on diamond, SiC and nitrides. Our DFT code often warns that a k-mesh, which is shifted off Γ, lacks the crystal's symmetry. For 107 bulk crystals with that warning, the HSE06 gaps were within 0.1 eV of VASP's. Its effect on the slabs is untested.", "warnings": ["Nothing tests how far the two crystals would react in time, or whether this interface could be grown. Other faces, endings or oxygen contents can give very different values."], "caution": "Some of these results are doubtful; see the notes after them.", "substrate": {"formula": "SrCN2", "space_group": "R-3m", "lattice_lengths_A": [3.952, 3.952, 15.122], "face": "(01-12)", "cells_in_the_ending": 1, "outer_planes_before_relaxing": "N, SrC at 0.5 Å, N at 1.0 Å", "on_the_relaxed_bare_face": "each element's outermost atom lies at a depth of 0.0 Å for N, 0.4 Å for C and 0.4 Å for Sr", "hse06_gap_eV": 4.41, "r2scan_rvv10_gap_without_spin_orbit_coupling_eV": 3.46, "spin_orbit_coupling_included": true, "bare_ionisation_energy_eV": 5.08, "bare_electron_affinity_eV": 0.68}, "film": {"formula": "HfN", "space_group": "Fm-3m", "lattice_lengths_A": [4.514, 4.514, 4.514], "face": "(100)", "cells_in_the_ending": 1, "outer_planes_before_relaxing": "HfN, HfN at 2.3 Å", "on_the_relaxed_bare_face": "each element's outermost atom lies at a depth of 0.0 Å for N and 0.2 Å for Hf", "note": "The lattice lengths are the unstrained crystal's, and the bare levels the strained film's.", "bare_work_function_eV": 2.21}, "fit": "11 cells of HfN(100) on 5 of SrCN₂(01-12), with [01-2] along [4-3-11], in 109.3 Å² and 252 atoms; the film is strained by +2.2% and −4.5% in the plane and +0.6% along its normal", "values": {"electron_barrier_eV": 0.57, "hole_barrier_eV": 3.84, "work_of_separation_J_per_m2": 0.81, "shortest_distance_across_A": 2.25, "interface_dipole_eV": 0.96}, "standard_errors": {}, "definitions": {"electron_barrier_eV": "The substrate's conduction edge less the Fermi level.", "hole_barrier_eV": "The Fermi level less the substrate's valence edge.", "work_of_separation_J_per_m2": "The energy to part the interface into two relaxed slabs, with the film still strained.", "shortest_distance_across_A": "The shortest distance between an atom of the substrate and one of the film.", "interface_dipole_eV": "How far joining raises the film's levels against the substrate's, from where a common vacuum level puts them."}, "search": ["the learned potential PET-MAD, with D3's dispersion, relaxed 32 placings, and has a work of separation of 1.05 J/m² for this one", "SrCN₂ ends, before relaxing and in one cell of its face, in N, SrC at 0.5 Å, N at 1.0 Å", "HfN ends, before relaxing and in one cell of its face, in HfN, HfN at 2.3 Å"], "other_endings": [], "bonding": "shortest distance across 2.25 Å (Hf–N, the film's atom first); contacts within 1.17 times their covalent radii and 0.7 Å of both atoms' shortest: Hf–N 4.6 per nm² at 2.25–2.54 Å, N–Sr 2.7 per nm² at 2.84–3.08 Å, Hf–Sr 3.7 per nm² at 3.39–3.52 Å", "structure": {"cell_A": [[-7.904, 5.533, 0.0], [-3.952, -11.066, 0.0], [0.0, 0.0, 44.8]], "symbols": "N Sr C N N Sr C N N Sr C N N Sr C N N Sr C N N Sr C N N Sr C N N Sr C N N Sr C N N Sr C N N Sr C N N Sr C N N Sr C N N Sr C N N Sr C N N Sr C N N Sr C N N Sr C N N Sr C N N Sr C N N Sr C N N Sr C N N Sr C N N Sr C N N Sr C N N Sr C N N Sr C N N Sr C N N Sr C N N Sr C N Hf N Hf N Hf N Hf N Hf N Hf N Hf N Hf N Hf N Hf N Hf N Hf N Hf N Hf N Hf N Hf N Hf N Hf N Hf N Hf N Hf N Hf N Hf N Hf N Hf N Hf N Hf N Hf N Hf N Hf N Hf N Hf N Hf N Hf N Hf N Hf N Hf N Hf N Hf N Hf N Hf N Hf N Hf N Hf N Hf N Hf N Hf N Hf N Hf N Hf N Hf N Hf N Hf N Hf N Hf N Hf N Hf N Hf N Hf N Hf N Hf N Hf N Hf N Hf N Hf N Hf N", "substrate_atoms": 120, "positions_from_the_learned_potential_A": [[-3.95, -3.23, 7.19], [-5.93, -1.69, 7.58], [-7.9, -4.4, 7.54], [-7.9, -5.58, 7.92], [-5.93, -1.78, 10.15], [-7.9, -0.14, 10.58], [-5.93, -2.91, 10.62], [-5.93, -4.04, 11.1], [-3.95, -0.35, 13.22], [-5.93, -4.23, 13.72], [-7.9, -1.47, 13.72], [-7.9, -2.59, 14.23], [-5.93, -4.47, 16.33], [-7.9, -2.82, 16.84], [-5.93, -0.06, 16.84], [-5.93, -1.18, 17.35], [-3.96, -3.02, 19.55], [-5.91, -1.3, 19.88], [-7.88, -4.07, 20.06], [-7.86, -5.19, 20.58], [-5.83, -1.37, 22.5], [-7.85, -5.37, 23.07], [-6.28, -2.28, 23.18], [-6.82, -3.13, 23.88], [-3.95, 2.3, 7.19], [-5.93, 3.84, 7.58], [-7.9, 1.14, 7.54], [-7.9, -0.04, 7.92], [-5.93, 3.76, 10.15], [-7.9, 5.4, 10.58], [-5.93, 2.62, 10.62], [-5.93, 1.5, 11.1], [-7.9, -5.88, 13.22], [-5.93, 1.3, 13.72], [-7.9, 4.07, 13.72], [-7.9, 2.94, 14.23], [-5.93, 1.07, 16.33], [-7.9, 2.71, 16.84], [-9.88, -5.59, 16.84], [-9.88, -6.71, 17.35], [-3.93, 2.63, 19.52], [-9.86, -6.81, 19.9], [-7.92, 1.45, 20.04], [-7.95, 0.33, 20.55], [-5.9, 3.96, 22.6], [-7.94, 0.14, 23.0], [-6.05, 2.92, 23.2], [-6.19, 1.83, 23.78], [-7.9, 2.3, 7.19], [-1.97, -1.69, 7.58], [-3.95, -4.4, 7.54], [-3.95, -5.58, 7.92], [-1.98, -1.78, 10.15], [-3.95, -0.14, 10.58], [-1.98, -2.91, 10.62], [-1.98, -4.04, 11.1], [-7.9, 5.19, 13.22], [-1.98, -4.23, 13.72], [-3.95, -1.47, 13.72], [-3.95, -2.59, 14.23], [-1.98, -4.47, 16.33], [-3.95, -2.82, 16.84], [-1.98, -0.06, 16.84], [-1.98, -1.18, 17.35], [-7.89, 2.57, 19.54], [-1.98, -1.32, 19.89], [-3.94, -4.11, 20.11], [-3.91, -5.21, 20.67], [-2.05, -1.46, 22.55], [-3.84, -5.58, 23.13], [-2.27, -2.49, 23.17], [-2.5, -3.53, 23.8], [-3.95, -8.76, 7.19], [-5.93, -7.22, 7.58], [-3.95, 1.14, 7.54], [-3.95, -0.04, 7.92], [-5.93, -7.31, 10.15], [-7.9, -5.67, 10.58], [-5.93, -8.44, 10.62], [-5.93, -9.57, 11.1], [-3.95, -5.88, 13.22], [-1.98, 1.3, 13.72], [-7.9, -7.0, 13.72], [-7.9, -8.12, 14.23], [-1.98, 1.07, 16.33], [-3.95, 2.71, 16.84], [-5.93, -5.59, 16.84], [-5.93, -6.71, 17.35], [-3.96, -8.48, 19.55], [-5.91, -6.81, 19.92], [-3.93, 1.5, 19.98], [-3.95, 0.36, 20.45], [-5.91, -7.14, 22.78], [-4.01, 0.33, 22.93], [-5.92, -8.25, 23.3], [-5.94, -9.38, 23.8], [-7.9, -3.23, 7.19], [-9.88, -1.69, 7.58], [-3.95, -9.93, 7.54], [-7.9, 5.49, 7.92], [-9.88, -1.78, 10.15], [-3.95, -5.67, 10.58], [-9.88, -2.91, 10.62], [-9.88, -4.04, 11.1], [-7.9, -0.35, 13.22], [-9.88, -4.23, 13.72], [-3.95, -7.0, 13.72], [-3.95, -8.12, 14.23], [-9.88, -4.47, 16.33], [-3.95, -8.36, 16.84], [-9.88, -0.06, 16.84], [-9.88, -1.18, 17.35], [-7.9, -2.96, 19.55], [-9.87, -1.33, 19.9], [-3.96, -9.6, 20.03], [-3.95, -10.74, 20.52], [-9.84, -1.74, 22.87], [-3.97, -10.94, 22.99], [-9.86, -2.87, 23.35], [-9.88, -4.01, 23.82], [-2.41, -1.01, 37.4], [-8.16, 4.27, 37.61], [-8.16, 4.27, 35.23], [-2.41, -1.01, 35.25], [-2.42, -1.01, 32.97], [-8.16, 4.27, 32.97], [-8.17, 4.27, 30.68], [-2.41, -1.01, 30.73], [-2.42, -1.02, 28.45], [-8.17, 4.27, 28.42], [-8.18, 4.25, 26.32], [-2.42, -1.02, 26.07], [-4.93, -3.02, 37.4], [-2.77, -3.27, 37.61], [-2.77, -3.27, 35.23], [-4.93, -3.02, 35.25], [-4.93, -3.02, 32.97], [-2.77, -3.27, 32.97], [-2.77, -3.27, 30.69], [-4.93, -3.02, 30.74], [-4.92, -3.03, 28.46], [-2.77, -3.27, 28.38], [-2.76, -3.32, 26.05], [-4.91, -3.03, 26.19], [-6.72, -0.51, 37.4], [-4.57, -0.76, 37.61], [-4.57, -0.76, 35.23], [-6.73, -0.51, 35.25], [-6.73, -0.51, 32.97], [-4.57, -0.76, 32.97], [-4.57, -0.76, 30.68], [-6.72, -0.51, 30.73], [-6.72, -0.51, 28.45], [-4.57, -0.76, 28.42], [-4.57, -0.79, 26.32], [-6.73, -0.52, 26.04], [-8.52, 2.01, 37.4], [-6.36, 1.76, 37.61], [-6.37, 1.76, 35.23], [-8.52, 2.01, 35.25], [-8.52, 2.01, 32.97], [-6.37, 1.76, 32.97], [-6.37, 1.75, 30.69], [-8.52, 2.01, 30.73], [-8.52, 2.0, 28.45], [-6.37, 1.75, 28.37], [-6.35, 1.76, 26.07], [-8.51, 2.0, 26.18], [-5.65, -7.55, 37.4], [-3.49, -7.8, 37.61], [-3.49, -7.8, 35.23], [-5.65, -7.55, 35.25], [-5.65, -7.55, 32.97], [-3.49, -7.8, 32.97], [-3.5, -7.8, 30.69], [-5.65, -7.55, 30.75], [-5.66, -7.57, 28.48], [-3.49, -7.8, 28.44], [-3.5, -7.79, 26.33], [-5.66, -7.54, 26.16], [-7.44, -5.03, 37.4], [-5.29, -5.28, 37.61], [-5.29, -5.29, 35.23], [-7.44, -5.03, 35.25], [-7.45, -5.03, 32.97], [-5.29, -5.28, 32.97], [-5.29, -5.28, 30.69], [-7.45, -5.03, 30.73], [-7.47, -5.02, 28.45], [-5.3, -5.29, 28.45], [-5.31, -5.32, 26.35], [-7.46, -5.07, 26.06], [-9.24, -2.52, 37.4], [-7.08, -2.77, 37.61], [-7.09, -2.77, 35.23], [-9.24, -2.52, 35.25], [-9.24, -2.52, 32.97], [-7.09, -2.77, 32.97], [-7.09, -2.77, 30.69], [-9.24, -2.52, 30.75], [-9.23, -2.54, 28.48], [-7.08, -2.77, 28.39], [-7.07, -2.81, 26.08], [-9.23, -2.5, 26.2], [-3.13, -5.54, 37.4], [-8.88, -0.25, 37.61], [-8.88, -0.26, 35.23], [-3.13, -5.54, 35.25], [-3.13, -5.54, 32.97], [-8.88, -0.25, 32.97], [-8.88, -0.25, 30.68], [-3.13, -5.54, 30.73], [-3.13, -5.52, 28.46], [-8.88, -0.26, 28.44], [-8.89, -0.29, 26.34], [-3.14, -5.57, 26.03], [-4.21, 1.5, 37.4], [-2.05, 1.26, 37.61], [-2.06, 1.25, 35.23], [-4.21, 1.5, 35.25], [-4.21, 1.51, 32.97], [-2.06, 1.25, 32.97], [-2.06, 1.25, 30.69], [-4.21, 1.5, 30.73], [-4.22, 1.5, 28.44], [-2.06, 1.25, 28.38], [-2.05, 1.3, 26.1], [-4.21, 1.5, 26.14], [-6.01, 4.02, 37.4], [-7.8, -7.3, 37.61], [-7.8, -7.3, 35.23], [-6.01, 4.02, 35.25], [-6.01, 4.02, 32.97], [-7.8, -7.3, 32.97], [-7.81, -7.3, 30.68], [-6.01, 4.02, 30.73], [-6.02, 4.02, 28.45], [-7.81, -7.3, 28.43], [-7.82, -7.3, 26.32], [-6.03, 4.03, 26.09], [-3.85, -10.06, 37.4], [-9.6, -4.78, 37.61], [-9.6, -4.78, 35.23], [-3.85, -10.06, 35.25], [-3.85, -10.06, 32.97], [-9.6, -4.78, 32.97], [-9.6, -4.78, 30.68], [-3.85, -10.07, 30.74], [-3.86, -10.07, 28.45], [-9.61, -4.78, 28.38], [-9.63, -4.72, 26.14], [-3.87, -10.06, 26.15]], "relaxed_positions_A": [[-3.95, -3.23, 7.19], [-5.93, -1.69, 7.58], [-7.9, -4.4, 7.54], [-7.9, -5.58, 7.92], [-5.93, -1.78, 10.15], [-7.9, -0.14, 10.58], [-5.93, -2.91, 10.62], [-5.93, -4.04, 11.1], [-3.95, -0.35, 13.22], [-5.93, -4.23, 13.72], [-7.9, -1.47, 13.72], [-7.9, -2.59, 14.23], [-5.93, -4.47, 16.33], [-7.9, -2.82, 16.84], [-5.93, -0.06, 16.84], [-5.93, -1.18, 17.35], [-3.95, -3.03, 19.48], [-5.91, -1.32, 19.95], [-7.85, -4.1, 20.01], [-7.83, -5.2, 20.55], [-5.83, -1.28, 22.5], [-7.74, -5.37, 23.18], [-6.33, -2.19, 23.16], [-6.89, -3.05, 23.82], [-3.95, 2.3, 7.19], [-5.93, 3.84, 7.58], [-7.9, 1.14, 7.54], [-7.9, -0.04, 7.92], [-5.93, 3.76, 10.15], [-7.9, 5.4, 10.58], [-5.93, 2.62, 10.62], [-5.93, 1.5, 11.1], [-7.9, -5.88, 13.22], [-5.93, 1.3, 13.72], [-7.9, 4.07, 13.72], [-7.9, 2.94, 14.23], [-5.93, 1.07, 16.33], [-7.9, 2.71, 16.84], [-9.88, -5.59, 16.84], [-9.88, -6.71, 17.35], [-3.94, 2.61, 19.44], [-9.85, -6.82, 19.98], [-7.92, 1.44, 19.99], [-7.96, 0.32, 20.51], [-5.86, 3.98, 22.56], [-7.95, 0.18, 23.08], [-6.03, 2.93, 23.15], [-6.19, 1.85, 23.74], [-7.9, 2.3, 7.19], [-1.97, -1.69, 7.58], [-3.95, -4.4, 7.54], [-3.95, -5.58, 7.92], [-1.98, -1.78, 10.15], [-3.95, -0.14, 10.58], [-1.98, -2.91, 10.62], [-1.98, -4.04, 11.1], [-7.9, 5.19, 13.22], [-1.98, -4.23, 13.72], [-3.95, -1.47, 13.72], [-3.95, -2.59, 14.23], [-1.98, -4.47, 16.33], [-3.95, -2.82, 16.84], [-1.98, -0.06, 16.84], [-1.98, -1.18, 17.35], [-7.88, 2.56, 19.48], [-1.98, -1.34, 19.97], [-3.93, -4.13, 20.03], [-3.9, -5.24, 20.57], [-2.05, -1.43, 22.54], [-3.78, -5.63, 23.16], [-2.26, -2.48, 23.13], [-2.46, -3.54, 23.72], [-3.95, -8.76, 7.19], [-5.93, -7.22, 7.58], [-3.95, 1.14, 7.54], [-3.95, -0.04, 7.92], [-5.93, -7.31, 10.15], [-7.9, -5.67, 10.58], [-5.93, -8.44, 10.62], [-5.93, -9.57, 11.1], [-3.95, -5.88, 13.22], [-1.98, 1.3, 13.72], [-7.9, -7.0, 13.72], [-7.9, -8.12, 14.23], [-1.98, 1.07, 16.33], [-3.95, 2.71, 16.84], [-5.93, -5.59, 16.84], [-5.93, -6.71, 17.35], [-3.95, -8.53, 19.45], [-5.9, -6.86, 19.97], [-3.94, 1.48, 19.93], [-3.94, 0.35, 20.42], [-5.86, -7.24, 22.54], [-4.0, 0.39, 23.02], [-5.88, -8.3, 23.15], [-5.9, -9.38, 23.76], [-7.9, -3.23, 7.19], [-9.88, -1.69, 7.58], [-3.95, -9.93, 7.54], [-7.9, 5.49, 7.92], [-9.88, -1.78, 10.15], [-3.95, -5.67, 10.58], [-9.88, -2.91, 10.62], [-9.88, -4.04, 11.1], [-7.9, -0.35, 13.22], [-9.88, -4.23, 13.72], [-3.95, -7.0, 13.72], [-3.95, -8.12, 14.23], [-9.88, -4.47, 16.33], [-3.95, -8.36, 16.84], [-9.88, -0.06, 16.84], [-9.88, -1.18, 17.35], [-7.87, -2.99, 19.47], [-9.86, -1.4, 19.99], [-3.95, -9.64, 19.98], [-3.96, -10.75, 20.51], [-9.79, -1.77, 22.66], [-3.94, -10.94, 23.09], [-9.81, -2.88, 23.2], [-9.85, -3.99, 23.72], [-2.43, -1.04, 37.35], [-8.18, 4.24, 37.57], [-8.18, 4.24, 35.19], [-2.43, -1.04, 35.2], [-2.43, -1.04, 32.93], [-8.18, 4.24, 32.93], [-8.18, 4.25, 30.6], [-2.43, -1.05, 30.71], [-2.44, -1.05, 28.41], [-8.19, 4.23, 28.35], [-8.21, 4.21, 26.27], [-2.45, -1.05, 26.03], [-4.94, -3.05, 37.35], [-2.79, -3.3, 37.57], [-2.79, -3.3, 35.19], [-4.95, -3.05, 35.2], [-4.95, -3.05, 32.93], [-2.79, -3.3, 32.93], [-2.79, -3.31, 30.62], [-4.95, -3.04, 30.72], [-4.95, -3.08, 28.43], [-2.79, -3.28, 28.31], [-2.78, -3.36, 26.02], [-4.93, -3.05, 26.16], [-6.74, -0.54, 37.35], [-4.58, -0.79, 37.57], [-4.59, -0.79, 35.19], [-6.74, -0.54, 35.2], [-6.74, -0.54, 32.93], [-4.59, -0.79, 32.93], [-4.59, -0.78, 30.59], [-6.74, -0.55, 30.71], [-6.74, -0.53, 28.42], [-4.59, -0.8, 28.35], [-4.6, -0.83, 26.26], [-6.76, -0.54, 25.99], [-8.54, 1.98, 37.35], [-6.38, 1.73, 37.57], [-6.38, 1.73, 35.19], [-8.54, 1.98, 35.2], [-8.54, 1.98, 32.93], [-6.38, 1.73, 32.93], [-6.39, 1.72, 30.61], [-8.54, 1.99, 30.71], [-8.54, 1.96, 28.43], [-6.38, 1.73, 28.31], [-6.37, 1.73, 26.07], [-8.53, 1.98, 26.14], [-5.66, -7.58, 37.35], [-3.51, -7.83, 37.57], [-3.51, -7.83, 35.19], [-5.66, -7.58, 35.2], [-5.67, -7.58, 32.93], [-3.51, -7.83, 32.93], [-3.52, -7.84, 30.61], [-5.67, -7.57, 30.73], [-5.68, -7.6, 28.45], [-3.5, -7.81, 28.36], [-3.52, -7.83, 26.26], [-5.69, -7.59, 26.16], [-7.46, -5.06, 37.35], [-5.3, -5.31, 37.57], [-5.31, -5.32, 35.19], [-7.46, -5.06, 35.2], [-7.46, -5.06, 32.93], [-5.31, -5.31, 32.93], [-5.3, -5.31, 30.61], [-7.46, -5.07, 30.71], [-7.47, -5.04, 28.41], [-5.32, -5.33, 28.34], [-5.33, -5.35, 26.22], [-7.48, -5.09, 25.99], [-9.26, -2.55, 37.35], [-7.1, -2.8, 37.57], [-7.1, -2.8, 35.19], [-9.26, -2.55, 35.2], [-9.26, -2.55, 32.93], [-7.1, -2.8, 32.93], [-7.1, -2.81, 30.61], [-9.26, -2.54, 30.72], [-9.24, -2.57, 28.45], [-7.09, -2.78, 28.32], [-7.1, -2.82, 26.05], [-9.26, -2.54, 26.18], [-3.15, -5.57, 37.35], [-8.9, -0.28, 37.57], [-8.9, -0.29, 35.19], [-3.15, -5.57, 35.2], [-3.15, -5.57, 32.93], [-8.9, -0.28, 32.93], [-8.89, -0.27, 30.61], [-3.15, -5.58, 30.71], [-3.16, -5.53, 28.42], [-8.91, -0.31, 28.37], [-8.92, -0.33, 26.29], [-3.16, -5.6, 25.98], [-4.23, 1.48, 37.35], [-2.07, 1.23, 37.57], [-2.07, 1.22, 35.19], [-4.23, 1.48, 35.2], [-4.23, 1.48, 32.93], [-2.07, 1.22, 32.93], [-2.08, 1.23, 30.61], [-4.23, 1.48, 30.71], [-4.23, 1.47, 28.42], [-2.08, 1.21, 28.32], [-2.06, 1.28, 26.1], [-4.22, 1.47, 26.08], [-6.02, 3.99, 37.35], [-7.82, -7.33, 37.57], [-7.82, -7.33, 35.19], [-6.02, 3.99, 35.2], [-6.02, 3.99, 32.93], [-7.82, -7.33, 32.93], [-7.82, -7.33, 30.6], [-6.03, 3.99, 30.71], [-6.03, 3.99, 28.42], [-7.83, -7.32, 28.36], [-7.84, -7.34, 26.26], [-6.05, 4.0, 26.08], [-3.87, -10.09, 37.35], [-9.61, -4.81, 37.57], [-9.62, -4.81, 35.19], [-3.87, -10.09, 35.2], [-3.87, -10.09, 32.93], [-9.62, -4.81, 32.93], [-9.61, -4.81, 30.6], [-3.86, -10.09, 30.71], [-3.88, -10.1, 28.42], [-9.64, -4.82, 28.33], [-9.63, -4.75, 26.14], [-3.88, -10.11, 26.06]], "largest_force_eV_per_A": 0.043}, "notes_on_the_results": {"warnings": ["The joined cell has rearranged, moving an atom of N in SrCN₂ by 1.3 Å, and another search could end elsewhere."]}, "run_times": ["structure search with the learned potential PET-MAD and D3 (252 atoms): 497 s on 16 vCPUs (Intel Xeon).", "r²SCAN+rVV10 potentials and edges of a bulk crystal in our DFT code (4 atoms): 8 s on 16 vCPUs (AMD EPYC).", "HSE06 band edges of a bulk crystal in our DFT code (4 atoms): 6 s on 16 vCPUs (AMD EPYC).", "r²SCAN+rVV10 relaxation of a slab in our DFT code, 3 runs (120 to 252 atoms): 127 to 937 s each on 16 vCPUs (AMD EPYC).", "r²SCAN+rVV10 single point of a slab in our DFT code (252 atoms): 496 s on 60 vCPUs (AMD EPYC).", "r²SCAN+rVV10 single point of a slab in our DFT code, 2 runs (120 to 132 atoms): 115 to 442 s each on 16 vCPUs (AMD EPYC)."]}